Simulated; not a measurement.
{"formula": "Sc3SbO7", "space_group": "Cmcm", "property": "phonon spectrum", "method": {"name": "harmonic phonons by finite displacements in r²SCAN", "program": "Our DFT code for the forces and phonopy 4.13 for the interpolation, with our own scripts for the force constants and sums", "known_error": "In our tests of r²SCAN, 11 of 136 crystals with a measured structure had an imaginary mode, and in 7 crystals whose lowest mode was at 20i to 73i cm⁻¹, VASP's lay within 9 cm⁻¹ of it."}, "notes": ["The force constants are from frozen waves at 6 distinct wavevectors, on a superlattice that is at least 12 Å across.", "The LO–TO splitting is from Born charges and ε∞ found by perturbation theory in our DFT code with r²SCAN.", "The zone's boundary is listed only where a wave doubles the cell.", "The dispersion's lines are in the reciprocal axes of the conventional cell, and run from Γ up to the wave that doubles the primitive cell. A point with * is interpolated, which is least sure for the lowest branches, and can make a real mode imaginary. At ζ = 0 the longitudinal modes have their shift for that direction.", "A negative frequency is an imaginary one.", "Wavevectors q are in the reciprocal axes of the conventional cell. After ≡ comes the shortest equivalent one.", "The values leave out spin–orbit coupling.", "The remaining notes are on the crystal's structure and ground state.", "The gap in r²SCAN is typically 20 to 30% too narrow, by our tests."], "caution": "Some of these results are doubtful; see the notes after them.", "structure": {"cell": {"a": 7.085, "b": 9.989, "c": 7.111}, "sites": [["Sc", "4a", 0, 0, 0], ["Sc", "8g", 0.2328, 0.2635, 0.25], ["Sb", "4b", 0, 0.5, 0], ["O", "4c", 0, 0.1424, 0.25], ["O", "4c", 0, 0.419, 0.25], ["O", "4c", 0, 0.8712, 0.25], ["O", "16h", 0.2047, 0.3725, 0.5353]], "relaxed_in": "r²SCAN", "starting_structure": "a guess, made by putting other elements into another crystal's structure, and relaxing or resizing it with learned potentials"}, "values": {"has_imaginary_modes": true, "most_imaginary_frequency_cm-1": -112, "most_imaginary_at": "q = (1, 0, 0) ≡ (0, 1, 0)", "highest_frequency_cm-1": 873, "optical_frequencies_at_gamma_cm-1": [-111, -81, -64, 114, 120, 148, 156, 157, 164, 190, 190, 191, 195, 218, 222, 228, 229, 238, 241, 254, 258, 263, 269, 272, 288, 302, 307, 321, 322, 335, 338, 351, 354, 356, 370, 374, 387, 388, 390, 390, 391, 400, 402, 471, 482, 493, 494, 495, 509, 530, 545, 554, 557, 649, 676, 705, 708, 710, 744, 744, 786, 834, 873], "frequencies_at_zone_boundary_cm-1": {"q = (1, 0, 0) ≡ (0, 1, 0)": [-112, -92, -64, -49, 110, 131, 133, 136, 145, 149, 154, 173, 173, 191, 201, 204, 207, 214, 224, 226, 232, 238, 258, 270, 277, 279, 281, 289, 309, 313, 317, 317, 332, 345, 345, 345, 352, 354, 366, 368, 374, 386, 398, 431, 447, 447, 451, 469, 469, 497, 500, 516, 537, 576, 588, 598, 619, 667, 695, 695, 749, 776, 790, 798, 837, 862], "q = (1/2, 1/2, 0)": [-109, -76, 37, 73, 94, 106, 107, 118, 140, 153, 157, 164, 166, 172, 181, 191, 221, 226, 245, 253, 258, 265, 270, 274, 276, 286, 290, 297, 303, 305, 305, 326, 327, 335, 338, 341, 351, 362, 367, 372, 391, 397, 404, 405, 417, 444, 448, 467, 468, 501, 507, 528, 541, 564, 582, 617, 643, 660, 695, 728, 728, 740, 794, 796, 835, 868], "q = (1, 0, 1/2) ≡ (0, 1, 1/2)": [-80, -80, 62, 62, 86, 86, 148, 148, 148, 148, 169, 169, 175, 175, 192, 192, 211, 211, 225, 225, 246, 246, 271, 271, 272, 272, 289, 289, 298, 298, 317, 317, 338, 338, 349, 349, 358, 358, 385, 385, 388, 388, 407, 407, 416, 416, 457, 457, 472, 472, 543, 543, 544, 544, 574, 574, 667, 667, 720, 720, 734, 734, 772, 772, 865, 865], "q = (0, 0, 1/2)": [-68, -68, 76, 76, 97, 97, 111, 111, 142, 142, 177, 177, 179, 179, 186, 186, 213, 213, 222, 222, 239, 239, 259, 259, 274, 274, 281, 281, 313, 313, 336, 336, 337, 337, 355, 355, 372, 372, 375, 375, 382, 382, 417, 417, 428, 428, 479, 479, 495, 495, 537, 537, 540, 540, 541, 541, 696, 696, 711, 711, 743, 743, 743, 743, 870, 870], "q = (1/2, 1/2, 1/2)": [-36, -36, 54, 54, 76, 76, 119, 119, 138, 138, 161, 161, 167, 167, 195, 195, 230, 230, 242, 242, 256, 256, 271, 271, 284, 284, 292, 292, 311, 311, 323, 323, 335, 335, 336, 336, 347, 347, 373, 373, 380, 380, 416, 416, 431, 431, 456, 456, 470, 470, 528, 528, 551, 551, 580, 580, 677, 677, 718, 718, 736, 736, 764, 764, 865, 865]}, "dispersion_cm-1": {"(ζ, 0, 0)": {"ζ = 0": [-111, -81, 0, 0, 0, 104, 114, 120, 148, 156, 157, 164, 190, 190, 191, 195, 218, 222, 227, 229, 238, 241, 254, 263, 269, 272, 285, 288, 307, 315, 321, 322, 335, 338, 354, 356, 360, 370, 387, 388, 390, 390, 391, 400, 402, 471, 482, 482, 493, 494, 495, 513, 530, 545, 554, 649, 655, 676, 705, 708, 710, 744, 786, 787, 834, 873], "ζ = 1/2*": [-109, -74, 59, 76, 99, 100, 103, 113, 144, 144, 155, 167, 167, 169, 181, 202, 234, 238, 238, 255, 256, 259, 270, 274, 277, 285, 286, 297, 299, 301, 311, 322, 328, 331, 336, 346, 350, 366, 368, 374, 380, 393, 395, 404, 423, 447, 451, 464, 474, 493, 505, 525, 547, 559, 573, 630, 636, 675, 686, 698, 740, 762, 786, 797, 835, 868], "ζ = 1": [-112, -92, -64, -49, 110, 131, 133, 136, 145, 149, 154, 173, 173, 191, 201, 204, 207, 214, 224, 226, 232, 238, 258, 270, 277, 279, 281, 289, 309, 313, 317, 317, 332, 345, 345, 345, 352, 354, 366, 368, 374, 386, 398, 431, 447, 447, 451, 469, 469, 497, 500, 516, 537, 576, 588, 598, 619, 667, 695, 695, 749, 776, 790, 798, 837, 862]}, "(0, ζ, 0)": {"ζ = 0": [-111, -81, -64, 0, 0, 0, 120, 141, 148, 156, 157, 164, 190, 190, 191, 195, 218, 222, 227, 238, 241, 254, 259, 259, 269, 272, 273, 302, 307, 321, 322, 326, 335, 338, 351, 354, 356, 374, 387, 388, 390, 390, 390, 400, 402, 435, 482, 491, 494, 495, 509, 529, 530, 554, 557, 595, 649, 676, 705, 710, 744, 744, 786, 787, 834, 873], "ζ = 1/2*": [-111, -84, -54, 50, 70, 107, 134, 137, 148, 152, 154, 166, 169, 187, 192, 199, 200, 220, 220, 223, 241, 250, 252, 256, 271, 274, 284, 293, 294, 320, 325, 327, 328, 344, 351, 358, 362, 371, 373, 378, 381, 393, 395, 414, 431, 434, 464, 484, 486, 494, 498, 526, 530, 573, 580, 587, 641, 657, 701, 710, 736, 777, 780, 793, 835, 868], "ζ = 1": [-112, -92, -64, -49, 110, 131, 133, 136, 145, 149, 154, 173, 173, 191, 201, 204, 207, 214, 224, 226, 232, 238, 258, 270, 277, 279, 281, 289, 309, 313, 317, 317, 332, 345, 345, 345, 352, 354, 366, 368, 374, 386, 398, 431, 447, 447, 451, 469, 469, 497, 500, 516, 537, 576, 588, 598, 619, 667, 695, 695, 749, 776, 790, 798, 837, 862]}, "(0, 0, ζ)": {"ζ = 0": [-81, -76, -64, 0, 0, 0, 114, 120, 148, 156, 164, 171, 190, 191, 194, 195, 218, 222, 228, 229, 238, 241, 254, 259, 263, 269, 288, 302, 307, 321, 322, 335, 338, 347, 351, 356, 367, 370, 374, 387, 388, 390, 391, 400, 402, 471, 482, 493, 494, 495, 509, 530, 544, 545, 554, 557, 676, 705, 708, 710, 716, 744, 744, 786, 857, 873], "ζ = 1/4*": [-77, -63, -42, 50, 61, 96, 107, 122, 135, 148, 163, 174, 186, 190, 192, 198, 208, 209, 222, 234, 244, 250, 251, 259, 261, 275, 278, 301, 309, 316, 327, 335, 338, 345, 350, 363, 365, 372, 373, 378, 386, 389, 399, 407, 414, 456, 480, 482, 492, 504, 519, 532, 542, 542, 550, 551, 683, 706, 708, 714, 716, 743, 744, 772, 862, 873], "ζ = 1/2": [-68, -68, 76, 76, 97, 97, 111, 111, 142, 142, 177, 177, 179, 179, 186, 186, 213, 213, 222, 222, 239, 239, 259, 259, 274, 274, 281, 281, 313, 313, 336, 336, 337, 337, 355, 355, 372, 372, 375, 375, 382, 382, 417, 417, 428, 428, 479, 479, 495, 495, 537, 537, 540, 540, 541, 541, 696, 696, 711, 711, 743, 743, 743, 743, 870, 870]}}, "density_of_states": {"bin_width_cm-1": 50, "percent_of_modes": [1, 4, 6, 9, 8, 11, 12, 10, 6, 6, 5, 4, 1, 3, 5, 4, 1, 2], "percent_imaginary": 3.4}, "mean_frequency_cm-1": null, "zero_point_energy_meV_per_atom": null, "vibrational_entropy_J_per_K_mol_atoms": null, "isochoric_heat_capacity_J_per_K_mol_atoms": null}, "ground_state": {"method": "r²SCAN", "program": "our DFT code", "energy_above_hull_meV_per_atom": 59, "magnetic_order": "none"}, "notes_on_the_results": {"notes": ["There are imaginary modes at 6 of the 6 wavevectors that were calculated. The lowest calculated mode is 112i cm⁻¹ at the zone-boundary point q = (1, 0, 0) ≡ (0, 1, 0). It has 88% of its kinetic energy on Sc and 11% on O. Sc moves furthest. So the crystal would distort at 0 K, unless zero-point motion prevents it. Heat can make such a structure stable, which harmonic phonons can't show.", "The optical frequencies at Γ are without the shift of the longitudinal modes, which takes none above the highest.", "The sums over the modes don't count as values, since they need every mode to be real. With every imaginary mode, which is 3.4% of all, taken as a real one of the same size, the sums over the zone give a mean frequency of 368 cm⁻¹, a zero-point energy of 68.5 meV per atom, and at 298 K an entropy of 19.4 and a heat capacity of 18.8 J/(K·mol of atoms). The lowest gap in the spectrum runs from 800 to 834 cm⁻¹."]}, "run_times": {"this_property": ["Our DFT code, r²SCAN single point (22 atoms, 4×4×4 k-mesh): 34 s on 4 vCPUs (Intel Xeon).", "Our DFT code, r²SCAN single point, 92 runs: from 10 s (22 atoms, 4×4×4 k-mesh) to 67 s (44 atoms, 32 k-points) on 16 vCPUs, summing to 48 min.", "Our DFT code, r²SCAN DFPT permittivity and Born charges with their ground state (22 atoms, 48 k-points, further k-points of its own for the field's response): 31 s on 16 vCPUs (Intel Xeon).", "phonopy, phonon spectrum and thermal properties from given force constants (22 atoms): 14 s on 4 vCPUs (Intel Xeon).", "phonopy, phonon density of states from given force constants (22 atoms): 5 s on 4 vCPUs (Intel Xeon).", "phonopy, phonon dispersion from given force constants (22 atoms): 2 s on 4 vCPUs (Intel Xeon).", "Together these used 13 vCPU-hours."]}}